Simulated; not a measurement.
{"property": "local vibrational modes of a defect", "host": "Hf₀.₅Zr₀.₅O₂ in hafnia's polar orthorhombic form, with Hf and Zr in alternate (001) planes", "formula": "HfZrO4", "defect": "S on a site of O", "symbol": "S_O", "charge": "+2", "space_group_of_the_host": "Pc", "series": ["Local modes of an atom on a site of O in Hf₀.₅Zr₀.₅O₂ in hafnia's polar orthorhombic form, with Hf and Zr in alternate (001) planes", "Local modes of S_O in Hf₀.₅Zr₀.₅O₂ in hafnia's polar orthorhombic form, with Hf and Zr in alternate (001) planes, by charge", "Local modes of S_O(+2) across hosts"], "method": "Every value is calculated by DFT, and not measured, in the plane-wave PAW program VASP 6.6.1, and is in the meta-GGA r²SCAN unless it's under another method's name. The cell has 96 sites, on the lattice of r²SCAN in our DFT code, with one mean-value k-point, a cutoff of 500 eV and the PAW files Hf_sv_GW, O_GW_new, S_GW and Zr_sv_GW. Its charge has a uniform background, and its forces no correction for that. Each run began with a rough one in PBEsol, from neutral atoms, whose mismatch in charge can set off a BRMIX warning there. The form and spin that it starts from were the lowest at this charge in HSE06, in a search of many sites, shapes and spins in our DFT code, in which this charge is stable for some Fermi levels. That leaves out states whose carrier spreads into the host's bands. Such a search misses a lower form in about 4% of cases. r²SCAN relaxed that start, and moved the light atom (S#1) by ±0.02 Å along three axes. The other force constants began as the perfect supercell's in r²SCAN, with guessed springs for new bonds. Those that a local mode needs were then calculated, by further moves along it, until at least 95% of it lay along calculated moves. That analysis is by our own code. To compare methods, the screened hybrid HSE06 and the GGAs PBEsol and RPBE were each set to relax the defect in that cell, and to move one light atom there along its stiffest axis. All keep that one lattice. Each method's own would change its values. There is no dispersion term, spin–orbit coupling, temperature or zero-point expansion of the lattice.", "lab_check": "For modes of heavier atoms, r²SCAN passed a check against 45 measured lines in semiconductors, with none in an oxide. It found no mode for one. Its harmonic values of the rest were 2.0% off on average and 9% at worst, and its changes between defects in one host were 8% off, with the right sign in 269 of the 270 that were over 3%. HSE06 was about 2% off, and PBEsol and RPBE 3 to 4% too low. Over both H and heavier atoms, 45 isotope shifts were 4.6% off. Most of the measured lines were read in abstracts, reviews and tables, and no mode in a gap of the host's bands was among them.", "known_error": "In 95 defects in oxides, nitrides and other crystals with wide gaps, a cell of about twice this size changed local modes by 0.5% on average and 2.6% at most, but for one that relaxed otherwise. A 2×2×2 k-mesh changed those of about 120 defects by 0.2% on average and 3% at most. Harder PAW files at 950 eV changed 115 defects' modes by 0.5% on average and 7% at most. Moving every atom changed three defects' by at most 0.2%. A mode near a band's edge can count as local in one cell and not in another, and one can be missed if it's weakly localised, above all in a gap, or if it lies mostly on a displaced neighbour. Under 1,000 cm⁻¹ HSE06's values, which come from its forces, are now and then rough. ", "definitions": "A local mode here lies outside the perfect crystal's phonon bands (over 1% above their top, or in a gap and 2.5% clear of them), and has at least 30% of its kinetic energy on the light atoms and their neighbours. The defect's other atoms may have modes of their own, which are given apart, and only where they were calculated and lie over 2% above the bands. The point group is that of the atoms within about 3 Å of the defect, to 0.05 Å. Modes that it makes degenerate are given as one, at their mean, since the cell's shape and its k-points can split them, and can lower the point group too. Wavenumbers are harmonic unless they're called anharmonic, and are for each element's commonest isotope. Whether a mode shows in infrared absorption or Raman scattering isn't calculated. A light atom's force constants and own wavenumbers are with every other atom held, along its three principal axes, and aren't lines of a spectrum. Its quartiles are those of the wavenumbers among which its kinetic energy along that axis is shared once all atoms move. Inside the host's bands these are rough, since they rest mostly on the perfect crystal's force constants, and are no sharp lines. A small v is a vacancy.", "structure_in_r²SCAN": {"shape": "One S lies on a 3-fold site of O, with 1 O at 1.70 Å, 2 Hf at 2.40 to 2.44 Å and 2 Zr at 2.56 to 3.07 Å. Of the host's other atoms, these have drawn apart: Hf–O from 2.14 to 3.06 Å.", "point_group": "C1", "atoms_Å": {"S#1": "0.000 0.000 0.000", "O#2": "-1.666 -0.298 -0.102", "Hf#3": "1.261 -1.885 0.790", "Hf#4": "-1.659 1.581 0.840", "Zr#5": "0.789 1.281 -2.065", "Zr#6": "-1.794 -1.536 -1.967"}, "largest_force_left_eV/Å": 0.008}, "electrons_in_r²SCAN": {"net_spin_μB": 0, "least_gap_within_one_spin_at_the_k_point_eV": 3.79, "energies_of_other_net_spins_above_it_unrelaxed_eV": {"2 μB": 3.43}}, "top_of_the_host's_phonon_bands_in_r²SCAN": "784 cm⁻¹, from the force constants of a perfect cell of 144 sites. Those lack the long-range field of the longest longitudinal optical waves, which may lie higher, or in a gap. Without that field a gap among the optical bands can also close, and a mode in it then isn't listed.", "local_modes": "In r²SCAN none was found about S#1, whose motion is shared among the host's own modes, or only weakly localised.", "light_atoms_in_r²SCAN": [{"atom": "S#1", "neighbours_Å": {"O#2": 1.696, "Hf#3": 2.402, "Hf#4": 2.441, "Zr#5": 2.555, "Zr#6": 3.073}, "principal_axes": [{"axis": "-0.77 0.62 -0.17", "force_constant_eV/Å²": 31.3, "own_wavenumber_cm⁻¹": 516, "quartiles_cm⁻¹": [430, 510, 570]}, {"axis": "0.62 0.66 -0.42", "force_constant_eV/Å²": 19.5, "own_wavenumber_cm⁻¹": 407, "quartiles_cm⁻¹": [160, 340, 500]}, {"axis": "0.15 0.43 0.89", "force_constant_eV/Å²": 11.2, "own_wavenumber_cm⁻¹": 308, "quartiles_cm⁻¹": [170, 300, 360]}]}], "own_wavenumber_of_S#1_along_its_stiffest_axis": {"by_method_cm⁻¹": {"r²SCAN": 516, "HSE06": 524, "PBEsol": 500, "RPBE": 505}, "methods'_range_as_%_of_their_mean": 4.7}, "bonds_by_method_Å": {"S#1–O#2": {"r²SCAN": 1.696, "HSE06": 1.674, "PBEsol": 1.702, "RPBE": 1.717}}, "host_crystal": {"primitive_cell_Å": ["0.0000 5.0511 0.0000", "-0.0077 0.0000 5.0781", "5.2654 0.0000 -0.0080"], "supercell_matrices": {"96 sites": [[0, 0, 2], [1, 2, 0], [-2, 0, 1]]}}, "run_times": ["r²SCAN relaxation, force constants and local modes, in VASP, in the small cell (96 atoms): 3,312 s on 16 vCPUs (AMD EPYC).", "HSE06 relaxation and displacements, in VASP, in the small cell (96 atoms): 7,894 s on 32 vCPUs (AMD EPYC).", "PBEsol relaxation and displacements, in VASP, in the small cell (96 atoms): 786 s on 16 vCPUs (Intel Xeon).", "RPBE relaxation and displacements, in VASP, in the small cell (96 atoms): 1,162 s on 16 vCPUs (AMD EPYC).", "r²SCAN single point at another spin, in VASP, in the small cell (96 atoms): 508 s on 16 vCPUs (AMD EPYC)."]}